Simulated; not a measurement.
{"series": "Selective deposition: MoOF₄ [tetrafluorooxomolybdenum] on a layer of each inhibitor on amorphous Si₃N₄ with 4.3 NH₂ and 4.3 NH per nm²", "what_changes": "the inhibitor", "about": "These values are gathered from the members' own records, and the series may have further members that aren't given here. A pair of members is compared in the methods that have both. The methods disagree on it if two put it in opposite orders, each by more than any stated margin, and it's otherwise too close to tell if one is within that margin. Signs are counted likewise. A percentage is null where the mean size is within the margin. Agreement between methods doesn't show that they're right.", "quantities": [{"quantity": "the whole precursor's adsorption energy on the full layer, in eV", "methods_and_checks": ["Plane-wave PAW DFT on slabs in the DFT code. Learned potentials proposed the structures, r²SCAN+rVV10 converged them, and any other method is a single point on those. Energies have no zero-point terms. Each member has the fastest of its searched reactions, by transition-state theory at 250 °C and 10 Pa, so the sort can change along the series. A product can fall back until its by-product leaves, or until a further step uses it up, which is assumed to take a second. An H atom that splits off an arriving molecule on a metal is assumed not to return. The layer is one packing in a small periodic cell, on an ideal slab, and a missing molecule repeats in every cell. A real layer has a range of gaps, and boundaries and dirt, and can spread aside to make room. A co-reactant can also change it, as by hydrolysing a silane's remaining ligands. So these numbers don't say whether a real film grows. No barrier in a layer has been checked against a measurement. Forty cases on layers were searched again, from another seed and with twice the effort. In r²SCAN+rVV10, 76 bound states moved by 0.06 eV on average (5% of the binding), and three were lower by 0.2 to 0.9 eV. 126 reactions' tops moved by 0.15 eV (13% of their mean distance from the gas's level): 12 were lower by 0.2 to 1.3 eV, and 14 higher by 0.2 to 1.0. So the fastest rate at 250 °C moved over a hundredfold on 17 of 75 faces. Both searches share their potentials and their rules for sites, and can miss the same path. These are calculated steps on ideal slabs, and no forecast of whether or where a film grows, even where the methods agree. A rule that we built on such steps called 22 of 50 published cases of selective deposition rightly (44%), where always saying “no selectivity” gets 25."], "members": [{"member": "AcOH [acetic acid]", "r²SCAN+rVV10": -1.27, "rev-vdW-DF2": -1.07, "optB88-vdW": -1.29, "HSE06-D3(BJ)": -1.22}, {"member": "Hacac [acetylacetone (enol)]", "r²SCAN+rVV10": -1.31, "rev-vdW-DF2": -1.12, "optB88-vdW": -1.28, "HSE06-D3(BJ)": -1.23}], "agreement": {"margin": 0.1, "all methods": {"on_each_member's_sign": {"agree": 2, "disagree": 0}, "on_each_pair's_order": {"agree": 0, "disagree": 0, "too_close_to_tell": 1}}, "rev-vdW-DF2 against r²SCAN+rVV10": {"on_each_member's_sign": {"agree": 2, "disagree": 0}, "on_each_pair's_order": {"agree": 0, "disagree": 0, "too_close_to_tell": 1}, "mean_difference": 0.195, "mean_absolute_difference_as_percent_of_the_mean_size": 15.1, "mean_absolute_difference_in_changes_between_members_as_percent_of_their_mean_size": null}, "optB88-vdW against r²SCAN+rVV10": {"on_each_member's_sign": {"agree": 2, "disagree": 0}, "on_each_pair's_order": {"agree": 0, "disagree": 0, "too_close_to_tell": 1}, "mean_difference": 0.005, "mean_absolute_difference_as_percent_of_the_mean_size": 1.9, "mean_absolute_difference_in_changes_between_members_as_percent_of_their_mean_size": null}, "HSE06-D3(BJ) against r²SCAN+rVV10": {"on_each_member's_sign": {"agree": 2, "disagree": 0}, "on_each_pair's_order": {"agree": 0, "disagree": 0, "too_close_to_tell": 1}, "mean_difference": 0.065, "mean_absolute_difference_as_percent_of_the_mean_size": 5.0, "mean_absolute_difference_in_changes_between_members_as_percent_of_their_mean_size": null}}}, {"quantity": "the energy of the fastest reaction's top on the full layer, from the reactants, in eV", "methods_and_checks": ["Plane-wave PAW DFT on slabs in the DFT code. Learned potentials proposed the structures, r²SCAN+rVV10 converged them, and any other method is a single point on those. Energies have no zero-point terms. Each member has the fastest of its searched reactions, by transition-state theory at 250 °C and 10 Pa, so the sort can change along the series. A product can fall back until its by-product leaves, or until a further step uses it up, which is assumed to take a second. An H atom that splits off an arriving molecule on a metal is assumed not to return. The layer is one packing in a small periodic cell, on an ideal slab, and a missing molecule repeats in every cell. A real layer has a range of gaps, and boundaries and dirt, and can spread aside to make room. A co-reactant can also change it, as by hydrolysing a silane's remaining ligands. So these numbers don't say whether a real film grows. No barrier in a layer has been checked against a measurement. Forty cases on layers were searched again, from another seed and with twice the effort. In r²SCAN+rVV10, 76 bound states moved by 0.06 eV on average (5% of the binding), and three were lower by 0.2 to 0.9 eV. 126 reactions' tops moved by 0.15 eV (13% of their mean distance from the gas's level): 12 were lower by 0.2 to 1.3 eV, and 14 higher by 0.2 to 1.0. So the fastest rate at 250 °C moved over a hundredfold on 17 of 75 faces. Both searches share their potentials and their rules for sites, and can miss the same path. These are calculated steps on ideal slabs, and no forecast of whether or where a film grows, even where the methods agree. A rule that we built on such steps called 22 of 50 published cases of selective deposition rightly (44%), where always saying “no selectivity” gets 25."], "members": [{"member": "AcOH [acetic acid]", "note": "N–H* + MoOF₄ → N–MoOF₃* + HF. Its top is a constrained structure, and no saddle.", "r²SCAN+rVV10": 0.03, "rev-vdW-DF2": 0.28, "optB88-vdW": 0.07, "HSE06-D3(BJ)": 0.16}, {"member": "Hacac [acetylacetone (enol)]", "note": "N–H* + MoOF₄ → N–MoOF₃* + HF. Its top is a constrained structure, and no saddle.", "r²SCAN+rVV10": 0.49, "rev-vdW-DF2": 0.83, "optB88-vdW": 0.6, "HSE06-D3(BJ)": 0.69}], "agreement": {"margin": 0.1, "all methods": {"on_each_member's_sign": {"agree": 1, "disagree": 0, "too_close_to_tell": 1}, "on_each_pair's_order": {"agree": 1, "disagree": 0}}, "rev-vdW-DF2 against r²SCAN+rVV10": {"on_each_member's_sign": {"agree": 1, "disagree": 0, "too_close_to_tell": 1}, "on_each_pair's_order": {"agree": 1, "disagree": 0}, "mean_difference": 0.295, "mean_absolute_difference_as_percent_of_the_mean_size": 113.5, "mean_absolute_difference_in_changes_between_members_as_percent_of_their_mean_size": 19.6}, "optB88-vdW against r²SCAN+rVV10": {"on_each_member's_sign": {"agree": 1, "disagree": 0, "too_close_to_tell": 1}, "on_each_pair's_order": {"agree": 1, "disagree": 0}, "mean_difference": 0.075, "mean_absolute_difference_as_percent_of_the_mean_size": 28.8, "mean_absolute_difference_in_changes_between_members_as_percent_of_their_mean_size": 15.2}, "HSE06-D3(BJ) against r²SCAN+rVV10": {"on_each_member's_sign": {"agree": 1, "disagree": 0, "too_close_to_tell": 1}, "on_each_pair's_order": {"agree": 1, "disagree": 0}, "mean_difference": 0.165, "mean_absolute_difference_as_percent_of_the_mean_size": 63.5, "mean_absolute_difference_in_changes_between_members_as_percent_of_their_mean_size": 15.2}}}, {"quantity": "the whole precursor's adsorption energy on the layer with one molecule missing, in eV", "methods_and_checks": ["Plane-wave PAW DFT on slabs in the DFT code. Learned potentials proposed the structures, r²SCAN+rVV10 converged them, and any other method is a single point on those. Energies have no zero-point terms. Each member has the fastest of its searched reactions, by transition-state theory at 250 °C and 10 Pa, so the sort can change along the series. A product can fall back until its by-product leaves, or until a further step uses it up, which is assumed to take a second. An H atom that splits off an arriving molecule on a metal is assumed not to return. The layer is one packing in a small periodic cell, on an ideal slab, and a missing molecule repeats in every cell. A real layer has a range of gaps, and boundaries and dirt, and can spread aside to make room. A co-reactant can also change it, as by hydrolysing a silane's remaining ligands. So these numbers don't say whether a real film grows. No barrier in a layer has been checked against a measurement. Forty cases on layers were searched again, from another seed and with twice the effort. In r²SCAN+rVV10, 76 bound states moved by 0.06 eV on average (5% of the binding), and three were lower by 0.2 to 0.9 eV. 126 reactions' tops moved by 0.15 eV (13% of their mean distance from the gas's level): 12 were lower by 0.2 to 1.3 eV, and 14 higher by 0.2 to 1.0. So the fastest rate at 250 °C moved over a hundredfold on 17 of 75 faces. Both searches share their potentials and their rules for sites, and can miss the same path. These are calculated steps on ideal slabs, and no forecast of whether or where a film grows, even where the methods agree. A rule that we built on such steps called 22 of 50 published cases of selective deposition rightly (44%), where always saying “no selectivity” gets 25."], "members": [{"member": "AcOH [acetic acid]", "r²SCAN+rVV10": -1.27, "rev-vdW-DF2": -1.05, "optB88-vdW": -1.25, "HSE06-D3(BJ)": -1.19}, {"member": "Hacac [acetylacetone (enol)]", "r²SCAN+rVV10": -1.31, "rev-vdW-DF2": -1.07, "optB88-vdW": -1.27, "HSE06-D3(BJ)": -1.14}], "agreement": {"margin": 0.1, "all methods": {"on_each_member's_sign": {"agree": 2, "disagree": 0}, "on_each_pair's_order": {"agree": 0, "disagree": 0, "too_close_to_tell": 1}}, "rev-vdW-DF2 against r²SCAN+rVV10": {"on_each_member's_sign": {"agree": 2, "disagree": 0}, "on_each_pair's_order": {"agree": 0, "disagree": 0, "too_close_to_tell": 1}, "mean_difference": 0.23, "mean_absolute_difference_as_percent_of_the_mean_size": 17.8, "mean_absolute_difference_in_changes_between_members_as_percent_of_their_mean_size": null}, "optB88-vdW against r²SCAN+rVV10": {"on_each_member's_sign": {"agree": 2, "disagree": 0}, "on_each_pair's_order": {"agree": 0, "disagree": 0, "too_close_to_tell": 1}, "mean_difference": 0.03, "mean_absolute_difference_as_percent_of_the_mean_size": 2.3, "mean_absolute_difference_in_changes_between_members_as_percent_of_their_mean_size": null}, "HSE06-D3(BJ) against r²SCAN+rVV10": {"on_each_member's_sign": {"agree": 2, "disagree": 0}, "on_each_pair's_order": {"agree": 0, "disagree": 0, "too_close_to_tell": 1}, "mean_difference": 0.125, "mean_absolute_difference_as_percent_of_the_mean_size": 9.7, "mean_absolute_difference_in_changes_between_members_as_percent_of_their_mean_size": null}}}, {"quantity": "the energy of the fastest reaction's top on the layer with one molecule missing, from the reactants, in eV", "methods_and_checks": ["Plane-wave PAW DFT on slabs in the DFT code. Learned potentials proposed the structures, r²SCAN+rVV10 converged them, and any other method is a single point on those. Energies have no zero-point terms. Each member has the fastest of its searched reactions, by transition-state theory at 250 °C and 10 Pa, so the sort can change along the series. A product can fall back until its by-product leaves, or until a further step uses it up, which is assumed to take a second. An H atom that splits off an arriving molecule on a metal is assumed not to return. The layer is one packing in a small periodic cell, on an ideal slab, and a missing molecule repeats in every cell. A real layer has a range of gaps, and boundaries and dirt, and can spread aside to make room. A co-reactant can also change it, as by hydrolysing a silane's remaining ligands. So these numbers don't say whether a real film grows. No barrier in a layer has been checked against a measurement. Forty cases on layers were searched again, from another seed and with twice the effort. In r²SCAN+rVV10, 76 bound states moved by 0.06 eV on average (5% of the binding), and three were lower by 0.2 to 0.9 eV. 126 reactions' tops moved by 0.15 eV (13% of their mean distance from the gas's level): 12 were lower by 0.2 to 1.3 eV, and 14 higher by 0.2 to 1.0. So the fastest rate at 250 °C moved over a hundredfold on 17 of 75 faces. Both searches share their potentials and their rules for sites, and can miss the same path. These are calculated steps on ideal slabs, and no forecast of whether or where a film grows, even where the methods agree. A rule that we built on such steps called 22 of 50 published cases of selective deposition rightly (44%), where always saying “no selectivity” gets 25."], "members": [{"member": "AcOH [acetic acid]", "note": "N–H* + MoOF₄ → N–MoOF₃* + HF.", "r²SCAN+rVV10": -0.15, "rev-vdW-DF2": 0.09, "optB88-vdW": -0.1, "HSE06-D3(BJ)": -0.1}, {"member": "Hacac [acetylacetone (enol)]", "note": "N–H* + MoOF₄ → N–MoOF₃* + HF. Somewhere on its path other bonds changed too, or an inhibitor was pushed up.", "r²SCAN+rVV10": 0.59, "rev-vdW-DF2": 0.75, "optB88-vdW": 0.54, "HSE06-D3(BJ)": 0.68}], "agreement": {"margin": 0.1, "all methods": {"on_each_member's_sign": {"agree": 1, "disagree": 0, "too_close_to_tell": 1}, "on_each_pair's_order": {"agree": 1, "disagree": 0}}, "rev-vdW-DF2 against r²SCAN+rVV10": {"on_each_member's_sign": {"agree": 1, "disagree": 0, "too_close_to_tell": 1}, "on_each_pair's_order": {"agree": 1, "disagree": 0}, "mean_difference": 0.2, "mean_absolute_difference_as_percent_of_the_mean_size": 54.1, "mean_absolute_difference_in_changes_between_members_as_percent_of_their_mean_size": 10.8}, "optB88-vdW against r²SCAN+rVV10": {"on_each_member's_sign": {"agree": 1, "disagree": 0, "too_close_to_tell": 1}, "on_each_pair's_order": {"agree": 1, "disagree": 0}, "mean_difference": 0.0, "mean_absolute_difference_as_percent_of_the_mean_size": 13.5, "mean_absolute_difference_in_changes_between_members_as_percent_of_their_mean_size": 13.5}, "HSE06-D3(BJ) against r²SCAN+rVV10": {"on_each_member's_sign": {"agree": 1, "disagree": 0, "too_close_to_tell": 1}, "on_each_pair's_order": {"agree": 1, "disagree": 0}, "mean_difference": 0.07, "mean_absolute_difference_as_percent_of_the_mean_size": 18.9, "mean_absolute_difference_in_changes_between_members_as_percent_of_their_mean_size": 5.4}}}]}